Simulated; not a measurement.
{"material": "P-4m2 InGaP₂(100) [zincblende (110)] on P4/nmm BaZrN₂(001)", "family": "junctions of semiconductors and insulators", "design": {"substrate": "BaZrN2", "film": "InGaP2", "fit": 1}, "method": "One abrupt interface between two stoichiometric slabs in vacuum, at 0 K, with the film strained to the substrate. Indices are on the axes of each space group's standard setting. Each crystal was relaxed beforehand in r²SCAN+rVV10 in VASP. The learned potential PET-MAD ranked its faces and endings, and with D3 chose the arrangement, and but for magnetic metals and some other magnets set the film's thinning and inner displacements and each slab's far face, which DFT holds as they are. r²SCAN+rVV10 in our DFT code (PAW, 480 eV, dipole correction) relaxed up to 6 Å on each side of the interface, and the same atoms of each slab alone, for up to three pairs of endings. The values are those of the pair with the highest work of separation less the cost of its two cuts, which is the potential's less what the bare slabs gain in DFT. Band edges are those of the unstrained bulk crystals in HSE06, plus any spin–orbit shift from r²SCAN in VASP, lined up by the atoms' potentials in each slab's middle, and followed to the interface along any field there.", "check_against_measurements": {"summary": "The valence offsets were compared with published measurements on 103 pairs, whatever face was measured, and the conduction offsets on 40, many of them derived from measured gaps. They were 0.91 and 0.93 eV off (root mean square). Half of the valence offsets were within 0.38 eV, but 19 missed by over 1 eV, and the worst by 3.9 eV. Sorted afterwards, those with a face that is said to be made neutral by a partly filled plane, or with a warning of a field, did no better than predicting no change, and those with a gap of over 6 eV were about 1.2 eV off. The work and the dipole are unchecked. About a fifth of the library was added after this comparison: most of its magnets, ordered alloys and semimetals, every crystal of over 24 atoms, and those with Pr, Nd or a noble gas.", "properties": {"valence offset": {"bar": "missed, with a mean error in a change of 0.92 eV, against a bar of 0.35 and 1.76 for predicting no change", "least_change_taken_as_resolved": "0.95 eV"}, "conduction offset": {"bar": "missed, with a mean error in a change of 0.70 eV, against a bar of 0.35 and 1.42 for predicting no change", "least_change_taken_as_resolved": "0.95 eV"}}}, "warnings": ["Under this face, InGaP₂'s ordered cell has planes with unlike shares of In and Ga, where a random alloy's are alike. So its bare levels and the values belong to this ordering and ending, and needn't be the alloy's.", "InGaP₂ is a small ordered cell, which stands for a crystal whose mixed atoms are usually disordered. Its gap and band edges may differ from a random one's by a few tenths of an eV.", "Nothing tests how far the two crystals would react in time, or whether this interface could be grown. Other faces, endings or oxygen contents can give very different values."], "substrate": {"formula": "BaZrN2", "space_group": "P4/nmm", "lattice_lengths_A": [4.163, 4.163, 8.362], "face": "(001)", "cells_in_the_ending": 1, "outer_planes_before_relaxing": "BaN, Zr at 2.2 Å, N₂ at 2.9 Å", "on_the_relaxed_bare_face": "each element's outermost atom lies at a depth of 0.0 Å for Ba, 0.3 Å for N and 2.2 Å for Zr", "hse06_gap_eV": 1.98, "r2scan_rvv10_gap_without_spin_orbit_coupling_eV": 1.43, "spin_orbit_coupling_included": true, "bare_ionisation_energy_eV": 2.73, "bare_electron_affinity_eV": 0.74}, "film": {"formula": "InGaP2", "space_group": "P-4m2", "lattice_lengths_A": [3.985, 3.985, 5.709], "face": "(100)", "cells_in_the_ending": 1, "outer_planes_before_relaxing": "InP, GaP at 2.0 Å", "on_the_relaxed_bare_face": "each element's outermost atom lies at a depth of 0.0 Å for P, 0.6 Å for In and 2.1 Å for Ga", "note": "The lattice lengths are the unstrained crystal's, and the bare levels the strained film's.", "hse06_gap_eV": 1.78, "r2scan_rvv10_gap_without_spin_orbit_coupling_eV": 1.39, "spin_orbit_coupling_included": true, "bare_ionisation_energy_eV": 5.47, "bare_electron_affinity_eV": 3.69}, "fit": "3 cells of InGaP₂(100) on 4 of BaZrN₂(001), with [001] along [110], in 69.3 Å² and 168 atoms; the film is strained by +3.1% and −1.5% in the plane and −0.8% along its normal", "values": {"valence_offset_eV": -0.66, "conduction_offset_eV": -0.86, "work_of_separation_J_per_m2": 0.61, "shortest_distance_across_A": 2.22, "interface_dipole_eV": 2.09, "alignment": "staggered (type II), with the lower conduction edge in InGaP₂ and the higher valence edge in BaZrN₂"}, "standard_errors": {"work_of_separation_J_per_m2": 0.1, "valence_offset_eV": 0.23, "conduction_offset_eV": 0.23, "interface_dipole_eV": 0.07, "shortest_distance_across_A": 0.57}, "definitions": {"valence_offset_eV": "The film's valence edge less the substrate's.", "conduction_offset_eV": "The film's conduction edge less the substrate's.", "work_of_separation_J_per_m2": "The energy to part the interface into two relaxed slabs, with the film still strained.", "shortest_distance_across_A": "The shortest distance between an atom of the substrate and one of the film.", "interface_dipole_eV": "How far joining raises the film's levels against the substrate's, from where a common vacuum level puts them.", "standard_errors": "Rough allowances for tied endings, a field in a slab, charge in r²SCAN's bands or a semimetal's gap on the k-mesh. They aren't statistical, and leave out the method's own error."}, "search": ["the learned potential PET-MAD, with D3's dispersion, relaxed 32 placings of 2 pairs of endings, and has a work of separation of 0.69 J/m² for this one", "BaZrN₂ ends, before relaxing and in one cell of its face, in BaN, Zr at 2.2 Å, N₂ at 2.9 Å", "InGaP₂ ends, before relaxing and in one cell of its face, in InP, GaP at 2.0 Å", "InGaP₂'s indices are on its ordered cell's axes, and its (100) is the (110) face of its parent zincblende"], "other_endings": ["in the same DFT with InGaP₂ ending in GaP, InP at 2.0 Å, which ranks 0.19 J/m² behind: valence offset −1.11 eV, conduction offset −1.31 eV, dipole +1.94 eV and work of separation 0.42 J/m², with a bare ionisation energy of 5.77 eV for InGaP₂ and P–Ba nearest across (its joined cell's furthest atom, of Ga, moved 0.73 Å)", "another pair of endings ties with the first, in this ranking or in the potential's alone, so its values could have come first"], "bonding": "shortest distance across 2.22 Å (In–N, the film's atom first); contacts within 1.17 times their covalent radii and 0.7 Å of both atoms' shortest: In–N 1.4 per nm² at 2.22 Å, P–Ba 7.2 per nm² at 3.26–3.74 Å, In–Ba 2.9 per nm² at 3.57–3.64 Å", "structure": {"cell_A": [[4.163, 4.163, 0.0], [-8.325, 8.325, 0.0], [0.0, 0.0, 61.44]], "symbols": "Ba N Zr N N Zr N Ba Ba N Zr N N Zr N Ba Ba N Zr N N Zr N Ba Ba N Zr N N Zr N Ba Ba N Zr N N Zr N Ba Ba N Zr N N Zr N Ba Ba N Zr N N Zr N Ba Ba N Zr N N Zr N Ba Ba N Zr N N Zr N Ba Ba N Zr N N Zr N Ba Ba N Zr N N Zr N Ba Ba N Zr N N Zr N Ba Ga P In P Ga P In P Ga P In P Ga P In P Ga P In P Ga P In P Ga P In P Ga P In P Ga P In P Ga P In P Ga P In P Ga P In P Ga P In P Ga P In P Ga P In P Ga P In P Ga P In P Ga P In P", "substrate_atoms": 96, "positions_from_the_learned_potential_A": [[-4.16, 6.24, 6.96], [-2.09, 4.16, 7.3], [-2.08, 4.16, 9.28], [0.0, 8.32, 10.01], [-2.08, 6.24, 10.02], [-4.16, 6.24, 10.74], [-4.16, 6.24, 12.73], [-2.08, 4.16, 12.91], [-4.16, 6.24, 15.45], [-2.08, 4.16, 15.64], [-2.08, 4.16, 17.63], [-4.16, 4.16, 18.36], [-2.08, 6.24, 18.36], [-4.16, 6.24, 19.1], [-4.16, 6.24, 21.09], [-2.08, 4.16, 21.27], [-4.16, 6.24, 23.82], [-2.08, 4.16, 24.0], [-2.06, 4.19, 26.03], [0.02, 8.29, 26.71], [-2.03, 6.24, 26.86], [-4.2, 6.23, 27.43], [-4.34, 6.24, 29.35], [-2.04, 4.24, 29.94], [-4.16, 10.4, 6.96], [-2.09, 8.32, 7.3], [-2.08, 8.32, 9.28], [-4.16, 8.32, 10.01], [-2.08, 10.4, 10.02], [-4.16, 10.41, 10.74], [-4.16, 10.41, 12.73], [-2.08, 8.33, 12.91], [-4.16, 10.41, 15.45], [-2.08, 8.33, 15.64], [-2.08, 8.33, 17.63], [-4.16, 8.33, 18.36], [-2.08, 10.41, 18.36], [-4.16, 10.41, 19.1], [-4.16, 10.41, 21.09], [-2.08, 8.33, 21.27], [-4.16, 10.41, 23.82], [-2.08, 8.33, 24.0], [-2.07, 8.3, 25.99], [-4.15, 8.3, 26.65], [-2.08, 10.38, 26.6], [-4.16, 10.41, 27.34], [-4.13, 10.46, 29.28], [-2.28, 8.4, 29.7], [0.01, 2.08, 6.96], [-6.25, 8.32, 7.3], [-6.24, 8.32, 9.28], [-4.16, 12.48, 10.01], [-6.24, 10.4, 10.02], [-0.0, 2.08, 10.74], [0.0, 2.08, 12.73], [-6.24, 8.33, 12.91], [0.0, 2.08, 15.45], [-6.24, 8.33, 15.64], [-6.24, 8.33, 17.63], [0.0, 0.0, 18.36], [-6.24, 10.41, 18.36], [0.0, 2.08, 19.1], [0.0, 2.08, 21.09], [-6.24, 8.33, 21.27], [0.0, 2.08, 23.82], [-6.24, 8.33, 24.0], [-6.25, 8.32, 25.97], [4.14, 4.16, 26.59], [2.06, 2.09, 26.65], [-0.01, 2.05, 27.42], [-0.0, 1.89, 29.33], [-6.33, 8.29, 29.89], [0.01, 6.24, 6.96], [2.08, 4.16, 7.3], [2.08, 4.16, 9.28], [0.0, 4.16, 10.01], [2.08, 6.24, 10.02], [-0.0, 6.24, 10.74], [0.0, 6.24, 12.73], [2.08, 4.16, 12.91], [0.0, 6.24, 15.45], [2.08, 4.16, 15.64], [2.08, 4.16, 17.63], [0.0, 4.16, 18.36], [2.08, 6.24, 18.36], [0.0, 6.24, 19.1], [0.0, 6.24, 21.09], [2.08, 4.16, 21.27], [0.0, 6.24, 23.82], [2.08, 4.16, 24.0], [2.06, 4.17, 25.99], [0.0, 4.22, 26.85], [2.05, 6.27, 26.71], [0.05, 6.29, 27.59], [0.17, 6.37, 29.67], [2.14, 4.0, 29.64], [-0.55, 2.74, 53.79], [0.08, 0.59, 54.48], [3.19, 3.7, 52.39], [0.67, 3.96, 52.22], [-0.31, 2.99, 50.26], [0.12, 0.64, 50.33], [3.17, 3.7, 48.32], [0.65, 3.95, 48.32], [-0.29, 3.0, 46.35], [0.14, 0.65, 46.35], [3.17, 3.7, 44.37], [0.65, 3.95, 44.37], [-0.29, 3.0, 42.4], [0.14, 0.65, 42.4], [3.17, 3.7, 40.42], [0.65, 3.95, 40.42], [-0.29, 3.0, 38.44], [0.14, 0.65, 38.44], [3.13, 3.7, 36.53], [0.61, 3.97, 36.45], [-0.37, 3.08, 34.47], [0.17, 0.73, 34.57], [2.93, 3.49, 33.14], [0.58, 3.82, 32.43], [-3.33, 5.51, 53.79], [-2.7, 3.37, 54.48], [0.41, 6.47, 52.39], [-2.11, 6.73, 52.22], [-3.08, 5.76, 50.26], [-2.66, 3.41, 50.33], [0.4, 6.47, 48.32], [-2.12, 6.73, 48.32], [-3.07, 5.77, 46.35], [-2.63, 3.43, 46.35], [0.4, 6.47, 44.37], [-2.12, 6.73, 44.37], [-3.07, 5.77, 42.4], [-2.63, 3.43, 42.4], [0.4, 6.47, 40.42], [-2.12, 6.73, 40.42], [-3.07, 5.77, 38.44], [-2.63, 3.43, 38.44], [0.46, 6.51, 36.37], [-2.08, 6.67, 36.46], [-2.98, 5.67, 34.49], [-2.72, 3.33, 34.18], [0.19, 6.28, 32.02], [-2.26, 6.65, 32.45], [-6.1, 8.29, 53.79], [-5.47, 6.14, 54.48], [-2.36, 9.25, 52.39], [-4.88, 9.51, 52.22], [-5.86, 8.54, 50.26], [-5.43, 6.19, 50.33], [-2.38, 9.25, 48.32], [-4.9, 9.5, 48.32], [-5.84, 8.55, 46.35], [-5.41, 6.2, 46.35], [-2.38, 9.25, 44.37], [-4.9, 9.5, 44.37], [-5.84, 8.55, 42.4], [-5.41, 6.2, 42.4], [-2.38, 9.25, 40.42], [-4.9, 9.5, 40.42], [-5.84, 8.55, 38.44], [-5.41, 6.2, 38.44], [-2.38, 9.19, 36.55], [-4.89, 9.51, 36.52], [-5.82, 8.55, 34.57], [-5.31, 6.23, 34.61], [-2.55, 8.98, 33.21], [-4.89, 9.47, 32.59]], "relaxed_positions_A": [[-4.16, 6.24, 6.96], [-2.09, 4.16, 7.3], [-2.08, 4.16, 9.28], [0.0, 8.32, 10.01], [-2.08, 6.24, 10.02], [-4.16, 6.24, 10.74], [-4.16, 6.24, 12.73], [-2.08, 4.16, 12.91], [-4.16, 6.24, 15.45], [-2.08, 4.16, 15.64], [-2.08, 4.16, 17.63], [-4.16, 4.16, 18.36], [-2.08, 6.24, 18.36], [-4.16, 6.24, 19.1], [-4.16, 6.24, 21.09], [-2.08, 4.16, 21.27], [-4.16, 6.24, 23.82], [-2.08, 4.16, 24.0], [-2.06, 4.18, 26.02], [0.02, 8.29, 26.73], [-2.03, 6.24, 26.85], [-4.19, 6.23, 27.43], [-4.31, 6.19, 29.36], [-2.07, 4.27, 29.8], [-4.16, 10.4, 6.96], [-2.09, 8.32, 7.3], [-2.08, 8.32, 9.28], [-4.16, 8.32, 10.01], [-2.08, 10.4, 10.02], [-4.16, 10.41, 10.74], [-4.16, 10.41, 12.73], [-2.08, 8.33, 12.91], [-4.16, 10.41, 15.45], [-2.08, 8.33, 15.64], [-2.08, 8.33, 17.63], [-4.16, 8.33, 18.36], [-2.08, 10.41, 18.36], [-4.16, 10.41, 19.1], [-4.16, 10.41, 21.09], [-2.08, 8.33, 21.27], [-4.16, 10.41, 23.82], [-2.08, 8.33, 24.0], [-2.07, 8.31, 25.99], [-4.15, 8.32, 26.69], [-2.08, 10.39, 26.62], [-4.16, 10.42, 27.36], [-4.11, 10.47, 29.32], [-2.28, 8.43, 29.63], [0.01, 2.08, 6.96], [-6.25, 8.32, 7.3], [-6.24, 8.32, 9.28], [-4.16, 12.48, 10.01], [-6.24, 10.4, 10.02], [0.0, 2.08, 10.74], [0.0, 2.08, 12.73], [-6.24, 8.33, 12.91], [0.0, 2.08, 15.45], [-6.24, 8.33, 15.64], [-6.24, 8.33, 17.63], [0.0, 0.0, 18.36], [-6.24, 10.41, 18.36], [0.0, 2.08, 19.1], [0.0, 2.08, 21.09], [-6.24, 8.33, 21.27], [0.0, 2.08, 23.82], [-6.24, 8.33, 24.0], [-6.24, 8.33, 25.97], [4.14, 4.17, 26.61], [2.07, 2.1, 26.68], [-0.02, 2.06, 27.43], [-0.04, 1.89, 29.35], [-6.3, 8.31, 29.78], [0.01, 6.24, 6.96], [2.08, 4.16, 7.3], [2.08, 4.16, 9.28], [0.0, 4.16, 10.01], [2.08, 6.24, 10.02], [0.0, 6.24, 10.74], [0.0, 6.24, 12.73], [2.08, 4.16, 12.91], [0.0, 6.24, 15.45], [2.08, 4.16, 15.64], [2.08, 4.16, 17.63], [0.0, 4.16, 18.36], [2.08, 6.24, 18.36], [0.0, 6.24, 19.1], [0.0, 6.24, 21.09], [2.08, 4.16, 21.27], [0.0, 6.24, 23.82], [2.08, 4.16, 24.0], [2.06, 4.17, 25.98], [0.0, 4.22, 26.85], [2.04, 6.26, 26.72], [0.04, 6.29, 27.58], [0.17, 6.37, 29.69], [2.17, 4.02, 29.57], [-0.56, 2.72, 53.78], [0.07, 0.57, 54.47], [3.18, 3.68, 52.38], [0.66, 3.94, 52.21], [-0.31, 2.97, 50.25], [0.11, 0.62, 50.31], [3.17, 3.68, 48.31], [0.65, 3.93, 48.31], [-0.3, 2.98, 46.33], [0.13, 0.63, 46.33], [3.17, 3.68, 44.36], [0.65, 3.93, 44.36], [-0.3, 2.98, 42.38], [0.13, 0.63, 42.38], [3.17, 3.68, 40.41], [0.65, 3.93, 40.41], [-0.3, 2.98, 38.43], [0.13, 0.63, 38.43], [3.13, 3.69, 36.49], [0.6, 3.95, 36.45], [-0.37, 3.08, 34.43], [0.15, 0.71, 34.53], [2.92, 3.45, 33.08], [0.57, 3.79, 32.4], [-3.33, 5.5, 53.78], [-2.71, 3.35, 54.47], [0.4, 6.46, 52.38], [-2.11, 6.72, 52.21], [-3.09, 5.74, 50.25], [-2.66, 3.39, 50.31], [0.39, 6.45, 48.31], [-2.13, 6.71, 48.31], [-3.07, 5.75, 46.33], [-2.64, 3.41, 46.33], [0.39, 6.45, 44.36], [-2.13, 6.71, 44.36], [-3.07, 5.75, 42.38], [-2.64, 3.41, 42.38], [0.39, 6.45, 40.41], [-2.13, 6.71, 40.41], [-3.07, 5.75, 38.43], [-2.64, 3.41, 38.43], [0.45, 6.5, 36.32], [-2.09, 6.65, 36.46], [-2.98, 5.67, 34.45], [-2.72, 3.33, 34.15], [0.16, 6.25, 31.91], [-2.29, 6.62, 32.42], [-6.11, 8.27, 53.78], [-5.48, 6.12, 54.47], [-2.37, 9.23, 52.38], [-4.89, 9.49, 52.21], [-5.86, 8.52, 50.25], [-5.44, 6.17, 50.31], [-2.38, 9.23, 48.31], [-4.9, 9.48, 48.31], [-5.85, 8.53, 46.33], [-5.42, 6.18, 46.33], [-2.38, 9.23, 44.36], [-4.9, 9.48, 44.36], [-5.85, 8.53, 42.38], [-5.42, 6.18, 42.38], [-2.38, 9.23, 40.41], [-4.9, 9.48, 40.41], [-5.85, 8.53, 38.43], [-5.42, 6.18, 38.43], [-2.37, 9.17, 36.51], [-4.89, 9.5, 36.51], [-5.85, 8.53, 34.57], [-5.33, 6.2, 34.57], [-2.58, 8.96, 33.15], [-4.95, 9.4, 32.58]], "largest_force_eV_per_A": 0.054}, "run_times": ["structure search with the learned potential PET-MAD and D3 (168 atoms): 346 s on 16 vCPUs (Intel Xeon).", "r²SCAN+rVV10 potentials and edges of a bulk crystal in our DFT code, 2 runs (4 to 8 atoms): 4 to 5 s each on 16 vCPUs (AMD EPYC).", "HSE06 band edges of a bulk crystal in our DFT code, 2 runs (4 to 8 atoms): 8 to 23 s each on 16 vCPUs (AMD EPYC).", "r²SCAN+rVV10 relaxation of a slab in our DFT code, 5 runs (72 to 168 atoms): 125 to 1,760 s each on 16 vCPUs (Intel Xeon).", "r²SCAN+rVV10 single point of a slab in our DFT code, 5 runs (72 to 168 atoms): 47 to 610 s each on 16 vCPUs (Intel Xeon)."]}